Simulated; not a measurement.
{"material": "P6₃/mmc Nb₂AlC(0001) on P-3m1 Ge₂Sb₂Te₅(0001)", "family": "metals on semiconductors and insulators", "design": {"substrate": "Ge2Sb2Te5", "film": "Nb2AlC", "fit": 1}, "method": "One abrupt interface between two stoichiometric slabs in vacuum, at 0 K, with the film strained to the substrate. Indices are on the axes of each space group's standard setting. Each crystal was relaxed beforehand in r²SCAN+rVV10 in VASP. The learned potential PET-MAD ranked its faces and endings, and with D3 chose the arrangement, and but for magnetic metals and some other magnets set the film's thinning and inner displacements and each slab's far face, which DFT holds as they are. r²SCAN+rVV10 in our DFT code (PAW, 480 eV, dipole correction) relaxed up to 6 Å on each side of the interface, and the same atoms of each slab alone, for up to three pairs of endings. The values are those of the pair with the highest work of separation less the cost of its two cuts, which is the potential's less what the bare slabs gain in DFT. Band edges are those of the unstrained bulk crystals in HSE06, plus any spin–orbit shift from r²SCAN in VASP, lined up by the atoms' potentials in each slab's middle, and followed to the interface along any field there.", "check_against_measurements": {"summary": "The barriers were compared with published measurements on 249 pairs, whatever face was measured and with a pair's two barriers related by its measured gap, and were 0.45 eV off for electrons and 0.53 for holes (root mean square), with the largest misses on wide gaps. Their differences between two substrates under one metal beat predicting none, though for electrons only narrowly without the gaps of over 5 eV, but those between two metals on one substrate didn't: they were 0.44 eV off against 0.38, though 70% of those measured at 0.2 eV or more had the right sign. The works were compared with those of 62 pairs, mostly from liquid drops on ceramics or glass and then raised by 28% (the median by which the solid metals' calculated surface energies exceed their liquids' measured surface tensions), and were 0.76 J/m² too high on average, most of all on nitrides, SiC and diamond, and their differences were worse than predicting none (1.04 against 0.54 J/m²). The dipole is unchecked. Where two metals' barriers were calculated to differ by 0.65 eV or more, the measured difference was typically a third of that, so a ranking of metals is the calculation's, and may not hold in real contacts. The 25 electron barriers that were calculated at 0.6 eV or less, with 1.5 eV or more for holes, were 0.5 eV too low on average. About a fifth of the library was added after this comparison: most of its magnets, ordered alloys and semimetals, every crystal of over 24 atoms, and those with Pr, Nd or a noble gas. Eleven electron barriers with those metals, seven of them Cr's, were then 0.77 eV off, or 0.43 without Cr on BN, which was 2.2 eV too low. Three more were stopped unfinished.", "properties": {"electron barrier": {"bar": "missed, with an error in a change of substrate of 0.63 eV, against a bar of 0.40 and 1.31 for predicting no change", "least_change_taken_as_resolved": "0.65 eV"}, "hole barrier": {"bar": "missed, with an error in a change of substrate of 0.80 eV, against a bar of 0.40 and 1.71 for predicting no change", "least_change_taken_as_resolved": "0.8 eV"}}, "failed": {"a barrier's change between two metals on one substrate": "an error of 0.44 eV, against a bar of 0.40 and 0.38 for predicting no change", "work of separation": "an error in a change of 1.04 J/m², against a bar of 0.45 and 0.54 for predicting no change"}}, "known_limit": "Against measurements of liquid metals on crystals with a gap, this method's works of separation did worse than predicting no change. They are those of ideal, clean faces, and can be many times the measured ones, above all on diamond, SiC and nitrides.", "warnings": ["Spin–orbit coupling may close or invert Ge₂Sb₂Te₅'s gap, which these edges don't allow for, so they may be out by a few tenths of an eV.", "Ge₂Sb₂Te₅ is a small ordered cell, which stands for a crystal whose mixed atoms are usually disordered. Its gap and band edges may differ from a random one's by a few tenths of an eV.", "Nothing tests how far the two crystals would react in time, or whether this interface could be grown. Other faces, endings or oxygen contents can give very different values."], "caution": "Some of these results are doubtful; see the notes after them.", "substrate": {"formula": "Ge2Sb2Te5", "space_group": "P-3m1", "lattice_lengths_A": [4.243, 4.243, 17.33], "face": "(0001)", "cells_in_the_ending": 1, "outer_planes_before_relaxing": "Te, Sb at 1.7 Å", "on_the_relaxed_bare_face": "each element's outermost atom lies at a depth of 0.0 Å for Te, 1.7 Å for Sb and 5.4 Å for Ge", "hse06_gap_eV": 0.33, "r2scan_rvv10_gap_without_spin_orbit_coupling_eV": 0.37, "spin_orbit_coupling_included": true, "bare_ionisation_energy_eV": 4.68, "bare_electron_affinity_eV": 4.35}, "film": {"formula": "Nb2AlC", "space_group": "P6_3/mmc", "lattice_lengths_A": [3.097, 3.097, 13.922], "face": "(0001)", "cells_in_the_ending": 1, "outer_planes_before_relaxing": "Nb, C at 1.3 Å, Nb at 2.5 Å", "on_the_relaxed_bare_face": "each element's outermost atom lies at a depth of 0.0 Å for Nb, 1.1 Å for C and 4.5 Å for Al", "note": "The lattice lengths are the unstrained crystal's, and the bare levels the strained film's.", "bare_work_function_eV": 4.73}, "fit": "7 cells of Nb₂AlC(0001) on 4 of Ge₂Sb₂Te₅(0001), with [1-540] along [11-20], in 62.4 Å² and 128 atoms; the film is strained by +3.6% and +3.6% in the plane and −3.2% along its normal", "values": {"electron_barrier_eV": -0.06, "hole_barrier_eV": 0.4, "work_of_separation_J_per_m2": 2.56, "shortest_distance_across_A": 2.73, "interface_dipole_eV": 0.45}, "standard_errors": {"electron_barrier_eV": 0.2, "hole_barrier_eV": 0.2, "interface_dipole_eV": 0.2}, "definitions": {"electron_barrier_eV": "The substrate's conduction edge less the Fermi level.", "hole_barrier_eV": "The Fermi level less the substrate's valence edge.", "work_of_separation_J_per_m2": "The energy to part the interface into two relaxed slabs, with the film still strained.", "shortest_distance_across_A": "The shortest distance between an atom of the substrate and one of the film.", "interface_dipole_eV": "How far joining raises the film's levels against the substrate's, from where a common vacuum level puts them.", "standard_errors": "Rough allowances for tied endings, a field in a slab, charge in r²SCAN's bands or a semimetal's gap on the k-mesh. They aren't statistical, and leave out the method's own error."}, "search": ["the learned potential PET-MAD, with D3's dispersion, relaxed 32 placings of 2 pairs of endings, and has a work of separation of 2.69 J/m² for this one", "Ge₂Sb₂Te₅ ends, before relaxing and in one cell of its face, in Te, Sb at 1.7 Å", "Nb₂AlC ends, before relaxing and in one cell of its face, in Nb, C at 1.3 Å, Nb at 2.5 Å"], "other_endings": ["in the same DFT with Nb₂AlC ending in Al, Nb at 2.2 Å, which ranks 1.16 J/m² behind: electron barrier 0.05 eV, hole barrier 0.28 eV, dipole −0.30 eV and work of separation 1.46 J/m², with a bare work function of 4.10 eV for Nb₂AlC and Al–Te nearest across (its joined cell's furthest atom, of Te, moved 1.51 Å; less sure, for a rearranged joined cell and the start of a reaction or of mixing)"], "bonding": "shortest distance across 2.73 Å (Nb–Te, the film's atom first); contacts within 1.17 times their covalent radii and 0.7 Å of both atoms' shortest: Nb–Te 19.2 per nm² at 2.73–3.06 Å", "structure": {"cell_A": [[8.487, 0.0, 0.0], [-4.243, 7.35, 0.0], [0.0, 0.0, 60.48]], "symbols": "Te Sb Te Ge Te Ge Te Sb Te Te Sb Te Ge Te Ge Te Sb Te Te Sb Te Ge Te Ge Te Sb Te Te Sb Te Ge Te Ge Te Sb Te Te Sb Te Ge Te Ge Te Sb Te Te Sb Te Ge Te Ge Te Sb Te Te Sb Te Ge Te Ge Te Sb Te Te Sb Te Ge Te Ge Te Sb Te Al Nb C Nb Al Nb C Nb Al Nb C Nb Al Nb C Nb Al Nb C Nb Al Nb C Nb Al Nb C Nb Al Nb C Nb Al Nb C Nb Al Nb C Nb Al Nb C Nb Al Nb C Nb Al Nb C Nb Al Nb C Nb", "substrate_atoms": 72, "positions_from_the_learned_potential_A": [[2.12, 1.23, 7.12], [0.01, 0.0, 8.83], [0.0, 2.45, 10.84], [2.12, 1.22, 12.5], [0.0, 0.0, 14.22], [0.0, 2.45, 15.94], [2.12, 1.22, 17.6], [0.0, 0.0, 19.63], [0.0, 2.45, 21.33], [2.12, 1.22, 24.44], [0.0, 0.0, 26.14], [0.0, 2.45, 28.17], [2.12, 1.22, 29.83], [0.0, 0.0, 31.55], [0.0, 2.45, 33.27], [2.01, 1.24, 34.93], [-1.2, 2.22, 37.46], [0.32, 3.87, 39.95], [0.0, 4.9, 7.12], [-2.12, 3.68, 8.83], [-2.12, 6.13, 10.84], [0.0, 4.9, 12.5], [-2.12, 3.67, 14.22], [-2.12, 6.12, 15.94], [0.0, 4.9, 17.6], [-2.12, 3.67, 19.63], [-2.12, 6.12, 21.33], [0.0, 4.9, 24.44], [-2.12, 3.67, 26.14], [-2.12, 6.12, 28.17], [0.0, 4.9, 29.83], [-2.12, 3.67, 31.55], [-2.12, 6.12, 33.27], [0.02, 4.89, 34.85], [-1.84, 4.96, 37.02], [1.94, 0.52, 39.93], [6.37, 1.23, 7.12], [4.25, 0.0, 8.83], [4.25, 2.45, 10.84], [6.36, 1.22, 12.5], [4.24, 0.0, 14.22], [4.24, 2.45, 15.94], [6.36, 1.22, 17.6], [4.24, 0.0, 19.63], [4.24, 2.45, 21.33], [6.36, 1.22, 24.44], [4.24, 0.0, 26.14], [4.24, 2.45, 28.17], [6.36, 1.22, 29.83], [4.24, 0.0, 31.55], [4.24, 2.45, 33.27], [6.28, 1.23, 34.94], [4.68, 0.96, 37.42], [5.1, 4.18, 39.97], [4.25, 4.9, 7.12], [2.13, 3.68, 8.83], [2.12, 6.13, 10.84], [4.24, 4.9, 12.5], [2.12, 3.67, 14.22], [2.12, 6.12, 15.94], [4.24, 4.9, 17.6], [2.12, 3.67, 19.63], [2.12, 6.12, 21.33], [4.24, 4.9, 24.44], [2.12, 3.67, 26.14], [2.12, 6.12, 28.17], [4.24, 4.9, 29.83], [2.12, 3.67, 31.55], [2.12, 6.12, 33.27], [4.33, 4.84, 35.22], [2.79, 3.07, 36.97], [2.49, 6.82, 39.96], [2.16, 3.48, 53.36], [1.54, 5.23, 51.21], [3.36, 4.88, 50.01], [2.15, 3.48, 48.82], [1.54, 5.23, 46.65], [2.15, 3.47, 44.47], [3.37, 4.88, 43.24], [1.52, 5.23, 42.11], [-0.26, 5.58, 53.36], [-0.88, 7.33, 51.21], [0.94, 6.98, 50.01], [-0.28, 5.58, 48.82], [-0.88, 7.33, 46.65], [-0.27, 5.58, 44.48], [0.98, 6.98, 43.3], [-0.85, 7.34, 42.15], [-0.87, 2.43, 53.36], [-1.49, 4.18, 51.21], [0.33, 3.83, 50.01], [-0.88, 2.43, 48.82], [-1.49, 4.18, 46.65], [-0.89, 2.44, 44.47], [0.33, 3.83, 43.33], [-1.47, 4.15, 42.1], [1.56, 0.33, 53.36], [0.94, 2.08, 51.21], [2.76, 1.73, 50.01], [1.54, 0.33, 48.82], [0.94, 2.08, 46.65], [1.51, 0.3, 44.46], [2.73, 1.69, 43.3], [0.96, 2.12, 42.09], [5.19, 4.53, 53.36], [4.57, 6.28, 51.21], [-2.09, 5.93, 50.01], [5.18, 4.53, 48.82], [4.58, 6.28, 46.65], [5.17, 4.57, 44.46], [-2.09, 5.93, 43.23], [4.58, 6.28, 41.97], [4.59, 1.38, 53.36], [3.97, 3.13, 51.21], [5.79, 2.78, 50.01], [4.57, 1.38, 48.82], [3.97, 3.13, 46.65], [4.58, 1.38, 44.49], [5.77, 2.82, 43.3], [3.96, 3.1, 42.17], [2.77, 6.63, 53.36], [6.39, 1.03, 51.21], [-0.28, 0.68, 50.01], [2.76, 6.63, 48.82], [6.39, 1.03, 46.65], [2.8, 6.62, 44.46], [-0.28, 0.69, 43.23], [6.37, 1.04, 42.15]], "relaxed_positions_A": [[2.12, 1.23, 7.12], [0.01, 0.0, 8.83], [0.0, 2.45, 10.84], [2.12, 1.22, 12.5], [0.0, 0.0, 14.22], [0.0, 2.45, 15.94], [2.12, 1.22, 17.6], [0.0, 0.0, 19.63], [0.0, 2.45, 21.33], [2.12, 1.22, 24.44], [0.0, 0.0, 26.14], [0.0, 2.45, 28.17], [2.12, 1.22, 29.83], [0.0, 0.0, 31.55], [0.0, 2.45, 33.27], [2.04, 1.25, 34.93], [-1.18, 2.22, 37.45], [0.3, 3.87, 39.9], [0.0, 4.9, 7.12], [-2.12, 3.68, 8.83], [-2.12, 6.13, 10.84], [0.0, 4.9, 12.5], [-2.12, 3.67, 14.22], [-2.12, 6.12, 15.94], [0.0, 4.9, 17.6], [-2.12, 3.67, 19.63], [-2.12, 6.12, 21.33], [0.0, 4.9, 24.44], [-2.12, 3.67, 26.14], [-2.12, 6.12, 28.17], [0.0, 4.9, 29.83], [-2.12, 3.67, 31.55], [-2.12, 6.12, 33.27], [0.08, 4.87, 34.87], [-1.86, 4.96, 37.0], [1.92, 0.54, 39.89], [6.37, 1.23, 7.12], [4.25, 0.0, 8.83], [4.25, 2.45, 10.84], [6.36, 1.22, 12.5], [4.24, 0.0, 14.22], [4.24, 2.45, 15.94], [6.36, 1.22, 17.6], [4.24, 0.0, 19.63], [4.24, 2.45, 21.33], [6.36, 1.22, 24.44], [4.24, 0.0, 26.14], [4.24, 2.45, 28.17], [6.36, 1.22, 29.83], [4.24, 0.0, 31.55], [4.24, 2.45, 33.27], [6.33, 1.22, 34.88], [4.72, 0.94, 37.39], [5.09, 4.2, 39.92], [4.25, 4.9, 7.12], [2.13, 3.68, 8.83], [2.12, 6.13, 10.84], [4.24, 4.9, 12.5], [2.12, 3.67, 14.22], [2.12, 6.12, 15.94], [4.24, 4.9, 17.6], [2.12, 3.67, 19.63], [2.12, 6.12, 21.33], [4.24, 4.9, 24.44], [2.12, 3.67, 26.14], [2.12, 6.12, 28.17], [4.24, 4.9, 29.83], [2.12, 3.67, 31.55], [2.12, 6.12, 33.27], [4.37, 4.84, 35.15], [2.84, 3.01, 37.01], [2.47, 6.82, 39.93], [2.15, 3.48, 53.35], [1.53, 5.23, 51.2], [3.34, 4.88, 50.0], [2.13, 3.48, 48.81], [1.53, 5.23, 46.64], [2.12, 3.47, 44.45], [3.35, 4.87, 43.21], [1.51, 5.2, 42.09], [-0.28, 5.58, 53.35], [-0.9, 7.33, 51.2], [0.92, 6.98, 50.0], [-0.29, 5.58, 48.81], [-0.9, 7.33, 46.64], [-0.28, 5.58, 44.46], [0.95, 6.98, 43.27], [-0.86, 7.34, 42.14], [-0.89, 2.43, 53.35], [-1.5, 4.18, 51.2], [0.31, 3.84, 50.0], [-0.9, 2.43, 48.81], [-1.5, 4.18, 46.64], [-0.91, 2.45, 44.45], [0.31, 3.83, 43.3], [-1.48, 4.19, 42.07], [1.54, 0.33, 53.35], [0.92, 2.08, 51.2], [2.74, 1.74, 50.0], [1.53, 0.33, 48.81], [0.92, 2.08, 46.64], [1.49, 0.31, 44.42], [2.74, 1.7, 43.27], [0.94, 2.11, 42.06], [5.18, 4.53, 53.35], [4.56, 6.28, 51.2], [-2.11, 5.93, 50.0], [5.16, 4.53, 48.81], [4.56, 6.28, 46.64], [5.15, 4.57, 44.42], [-2.1, 5.94, 43.21], [4.57, 6.28, 41.95], [4.57, 1.38, 53.35], [3.95, 3.13, 51.2], [5.77, 2.79, 50.0], [4.56, 1.38, 48.81], [3.95, 3.13, 46.64], [4.55, 1.39, 44.48], [5.75, 2.81, 43.26], [3.94, 3.1, 42.14], [2.75, 6.63, 53.35], [6.38, 1.03, 51.2], [-0.29, 0.69, 50.0], [2.74, 6.63, 48.81], [6.38, 1.03, 46.64], [2.76, 6.63, 44.42], [-0.3, 0.69, 43.2], [6.35, 1.05, 42.13]], "largest_force_eV_per_A": 0.033}, "notes_on_the_results": {"warnings": ["The Fermi level has reached r²SCAN's own conduction band, whose carriers hold it back, so the barriers are less sure. The edges are read just behind the relaxed atoms.", "A negative barrier's size isn't reliable, since the edges were corrected after the charge had settled, and the k-mesh misses the band's extremum. It means that there is little or no barrier, and that the other is about the gap.", "The joined cell has rearranged, moving an atom of Sb in Ge₂Sb₂Te₅ by 2.6 Å, and another search could end elsewhere.", "The crystals have begun to react or mix, and the values include that. These atoms have lost at least half of their shortest bonds to their own crystal, and are bonded to the other: 1 Te of Ge₂Sb₂Te₅ (from Sb to Nb)."]}, "run_times": ["structure search with the learned potential PET-MAD and D3 (128 atoms): 233 s on 16 vCPUs (AMD EPYC).", "r²SCAN+rVV10 potentials and edges of a bulk crystal in our DFT code (9 atoms): 9 s on 16 vCPUs (AMD EPYC).", "HSE06 band edges of a bulk crystal in our DFT code (9 atoms): 17 s on 16 vCPUs (AMD EPYC).", "r²SCAN+rVV10 relaxation of a slab in our DFT code, 5 runs (56 to 128 atoms): 26 to 452 s each on 16 vCPUs (AMD EPYC, Intel Xeon).", "r²SCAN+rVV10 single point of a slab in our DFT code, 5 runs (56 to 128 atoms): 26 to 883 s each on 16 vCPUs (Intel Xeon)."]}